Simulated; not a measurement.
{"formula": "LaAu4Al8Si", "space_group": "I4/mmm", "property": "orbital make-up of the electronic states", "method": {"name": "r²SCAN, with Löwdin's projections of the states", "program": "our DFT code", "known_error": "In our tests on 61 crystals, our DFT code and VASP agreed within 0.05 eV on a centre and 1 point on a share nine times in ten, but another choice of orbitals often changes a share by 10 to 60% of itself, and typically moves a centre by 0.1 eV, or by 0.3 for an early metal's d and 0.7 for a metal's p."}, "notes": ["Our DFT code projects the states on free atoms' orbitals, made orthogonal by Löwdin's method, and our own script averages over energy, so counts and shares are approximate.", "A shell's centre is the mean energy of the middle 80% of its filled states, over all its element's atoms, and its marks are the means around their 10% and 90% points. Its count includes its share of the bonds, so a formally empty shell has one too.", "Energies are from the Fermi level, and states are counted down to −12 eV, or −17 for La 5d, Al 3p and Si 3p. A shell may have gaps between its marks, so its centre is a mean and needn't be a level. Weight in a distant band can pull a mark far out, and the centre too.", "Densities of states are of both spins, and are converged to about 5%, except beside narrow peaks and in dips. Those at the Fermi level are averaged over about 0.1 eV, so beside a steep edge they take in its tail.", "The rest of the states lies in shells that aren't named, such as most elements' outer s, or in no orbital, as between the atoms. Most metals' empty p shells aren't projected on, so their neighbours' counts and shares take in part of that weight.", "The d shell of La is wide enough to take in part of the neighbours' states, so its weight in the filled states and at the Fermi level can be too high.", "The f shell of La is empty in the free atom, so its count is mixed in from other states, and its weight in the filled states and at the Fermi level depends much on the projection.", "These states are calculated without spin–orbit coupling, which would split Au 5d."], "structure": {"cell": {"a": 6.064, "c": 28.498}, "sites": [["La", "4d", 0, 0.5, 0.25], ["Au", "2a", 0, 0, 0], ["Au", "2b", 0, 0, 0.5], ["Au", "4e", 0, 0, 0.2059], ["Au", "8g", 0, 0.5, 0.1046], ["Al", "16m", 0.2495, 0.2495, 0.3447], ["Al", "16m", 0.2495, 0.2495, 0.4477], ["Si", "4e", 0, 0, 0.2931]], "relaxed_in": "r²SCAN", "starting_structure": "a guess, made by putting other elements into another crystal's structure, and relaxing or resizing it with learned potentials"}, "values": {"filled_shells": {"La 5d": {"electrons_per_atom": 2.3, "centre_eV": -2.79, "lower_mark_eV": -7.4, "upper_mark_eV": -0.5}, "La 4f": {"electrons_per_atom": 0.2, "centre_eV": -1.95, "lower_mark_eV": -5.9, "upper_mark_eV": -0.2}, "Au 5d": {"electrons_per_atom": 9.5, "centre_eV": -6.29, "lower_mark_eV": -7.3, "upper_mark_eV": -5.0}, "Al 3p": {"electrons_per_atom": 2.2, "centre_eV": -3.91, "lower_mark_eV": -8.4, "upper_mark_eV": -0.8}, "Si 3p": {"electrons_per_atom": 3.0, "centre_eV": -3.44, "lower_mark_eV": -6.8, "upper_mark_eV": -1.1}}, "states_at_the_fermi_level_per_eV_per_atom": 0.25, "mean_states_per_eV_per_atom_in_ranges_from_the_fermi_level": {"−1.5 to 0 eV": 0.33, "−0.3 to 0 eV": 0.25, "0 to 0.3 eV": 0.23, "0 to 1.5 eV": 0.22}, "shares_at_the_fermi_level_percent": {"Al 3p": 53, "La 5d": 14, "Si 3p": 6, "Au 5d": 5, "La 4f": 3, "the rest": 20}, "states_at_the_fermi_level_per_eV_per_atom_of_its_element": {"La 5d": 0.49, "La 4f": 0.1, "Au 5d": 0.043, "Al 3p": 0.23, "Si 3p": 0.2}}, "ground_state": {"method": "r²SCAN", "program": "our DFT code", "energy_above_hull_meV_per_atom": 0, "magnetic_order": "none"}, "notes_on_the_results": {"notes": ["Within 1.5 eV of the Fermi level the density of states, per eV and atom and averaged over about 0.1 eV, is highest (0.45) at the upper end of that range. Within 1.5 eV of the Fermi level it is lowest (0.13) at +0.70 eV."]}, "run_times": {"this_property": ["Our DFT code, r²SCAN single point with density of states (28 atoms, 6×6×6 k-mesh, 11×11×11 k-mesh for the density of states): 58 s on 16 vCPUs (AMD EPYC)."]}}